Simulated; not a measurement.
{"series": "Pairs of Ga on a site of Al with a defect on a site of Al in α-Al2O3, at the charge -2", "what_changes": "the partner", "about": "These values are gathered from the members' own records, and the series may have further members that aren't given here. A pair of members is compared in the methods that have both. The methods disagree on it if two put it in opposite orders, each by more than any stated margin, and it's otherwise too close to tell if one is within that margin. Signs are counted likewise. A percentage is null where the mean size is within the margin. Agreement between methods doesn't show that they're right.", "quantities": [{"quantity": "the relaxation volume with the Fermi level tied to the valence band's edge, in Å³", "methods_and_checks": ["Plane-wave PAW DFT, from supercells' stresses, with each method on its own lattice. Against measurements, and as a share of their mean size, HSE06 missed the volumes of 12 dopants in Si, Ge, GaAs and diamond by 20% on average, the pressure shifts of 16 levels in Si, Ge, GaAs and InP by 19%, and the traceless dipoles of 6 defects in Si and diamond by 26%, with every clear sign right. Most of those levels' shifts are largely the band's own. No other host was checked, and so no oxide or nitride."], "members": [{"member": "La on a site of Al", "HSE06": 32.2, "DD-r²SCAN": 31.8, "r²SCAN": 32.3}, {"member": "Y on a site of Al", "HSE06": 30.1, "DD-r²SCAN": 29.5, "r²SCAN": 30.0}], "agreement": {"margin": 0.7, "all methods": {"on_each_member's_sign": {"agree": 2, "disagree": 0}, "on_each_pair's_order": {"agree": 1, "disagree": 0}}, "DD-r²SCAN against HSE06": {"on_each_member's_sign": {"agree": 2, "disagree": 0}, "on_each_pair's_order": {"agree": 1, "disagree": 0}, "mean_difference": -0.5, "mean_absolute_difference_as_percent_of_the_mean_size": 1.6, "mean_absolute_difference_in_changes_between_members_as_percent_of_their_mean_size": 9.5}, "r²SCAN against HSE06": {"on_each_member's_sign": {"agree": 2, "disagree": 0}, "on_each_pair's_order": {"agree": 1, "disagree": 0}, "mean_difference": 0.0, "mean_absolute_difference_as_percent_of_the_mean_size": 0.3, "mean_absolute_difference_in_changes_between_members_as_percent_of_their_mean_size": 9.5}}}]}